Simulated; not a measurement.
{"formula": "Fr6Te2Se", "space_group": "Immm", "property": "Bader charges", "method": {"name": "r²SCAN+rVV10, with Bader's analysis of the density", "program": "our DFT code", "known_error": "In our tests on over 100 crystals, our DFT code's and VASP's mean charges of an element differed by 0.01 e in the median, and by about 0.3 e at most, in perchlorates, where our DFT code's match a calculation with all the electrons."}, "notes": ["A Bader charge is not an oxidation state: in a salt it's usually smaller, and in an alloy it also counts how the atoms share the space.", "Our own script averages the atoms' charges, and gives any maximum of the density on a bond between two like atoms of a non-metal or metalloid to those atoms.", "The values leave out spin–orbit coupling.", "The remaining notes are on the crystal's structure and ground state.", "Nearly all the compounds of Fr from which the hull is built are copies of like elements' compounds, so a missing competing phase is likelier than usual.", "The gap in r²SCAN+rVV10 is typically 20 to 30% too narrow, by our tests."], "values": {"mean_charges_e": {"Fr": 0.73, "Te": -1.45, "Se": -1.48}, "mean_basin_volumes_Å3": {"Fr": 47.7, "Te": 64.3, "Se": 51.6}}, "structure": {"cell": {"a": 6.234, "b": 8.87, "c": 18.691}, "sites": [["Fr", "4g", 0, 0.2648, 0], ["Fr", "8l", 0, 0.2421, 0.3386], ["Te", "4i", 0, 0, 0.1648], ["Se", "2c", 0.5, 0.5, 0]], "relaxed_in": "r²SCAN+rVV10", "starting_structure": "a guess, made by putting other elements into another crystal's structure, with its cell estimated from like compounds, by learned potentials and a fit to DFT's volumes"}, "ground_state": {"method": "r²SCAN+rVV10", "program": "our DFT code", "energy_above_hull_meV_per_atom": 27, "magnetic_order": "none"}, "notes_on_the_results": {"notes": ["The basins leave out 10% of the cell, where the density is under 0.001 electrons per bohr³."]}, "run_times": {"this_property": ["Our DFT code, r²SCAN+rVV10 single point with Bader charges (9 atoms, 72 k-points): 90 s on 4 vCPUs (Intel Xeon)."]}}